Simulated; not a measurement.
{"subject": "Diffusion of Re along the Σ5 (310)[001] symmetric tilt boundary of Mo (bcc)", "series": ["Solutes and the host's own atoms diffusing along the Σ5 (310)[001] symmetric tilt boundary of Mo (bcc), in which the moving element changes", "Diffusion of Re along grain boundaries of Mo (bcc), in which the boundary changes", "Diffusion of Re along the Σ5 (310)[001] symmetric tilt boundary of metals, in which the host changes"], "method": "Plane-wave PAW r²SCAN in our DFT code, at a cutoff of 450 eV, with no spin–orbit coupling, zero-point energy, tunnelling or entropy. The periodic cell has 130 sites and one defect, 9.3 Å from its images. Its size is fixed, as are the atoms at its second boundary, 13.2 Å away. The perfect crystal's cell has 128 sites, and meshes that are about as dense. A learned potential proposed the defect's forms and the hops between them, some of several atoms at once, within about 4.5 Å of the boundary. An optimiser of ours then relaxed on r²SCAN's forces the forms that might be lowest, and the forms and saddles of the lowest routes, aiming at 0.03 eV/Å, on 5 k-points and with a Gaussian smearing of 0.25 eV. Those runs had no spin. It passed by those of the host's hops that the potential, corrected by the case's DFT results, put about 0.3 eV or more under their route's top. Hops in which atoms pass from site to site in a ring round the cell were left out. Each relaxed hop was traced from end to end, in steps that move no atom by more than about 1 Å, so a short one may have no points but its ends and its top. No frequencies were calculated. Each energy is a single point on 26 k-points, with a search for lower electronic states, extrapolated from a smearing of 0.15 eV. There the program solves a few k-points and interpolates to the rest, and the search's trials take a coarser mesh. The other methods are such single points on r²SCAN's deciding structures, on 26 k-points, scaled to their own volume of Mo: PBEsol (330 eV, lengths × 0.9932) and RPBE (330 eV, lengths × 1.008). Lengths, charges and moments are r²SCAN's. A route is a chain of hops that carries Re on without end, at least partly along the named direction, and its migration barrier is its highest point over that defect's lowest form. A guest and its vacancy or extra atom travel together, within about half the cell's width, so routes on which they part are left out. Each activation energy counts from the lowest state in its own cell, so where the boundary binds the mover it can have a higher one than the crystal and still carry more. An activation energy adds the cost of forming that defect from the lowest state of Re in the same cell, with the host's atoms taken from or given to the perfect crystal.", "known_errors": "In random cases without a gap, a second search, twice as hard and on another potential, changed the easiest direction's value by 0.03 eV on average (2% of the mean value), and by over 0.1 eV in 4 of 32, and the other direction's by 0.02 eV on average (1% of the mean value), and by over 0.1 eV in 3 of 32. In tests, mostly of metals' grain boundaries, a new search in a cell of about twice the area changed the easiest direction's value by 0.15 eV on average (8% of the mean value), and by over 0.1 eV in 7 of 12, and the other direction's by 0.13 eV on average (6% of the mean value), and by over 0.1 eV in 3 of 11. One ordered boundary or interface at 0 K isn't a real one, which is more disordered and has many routes.", "lab_check": "This sort missed its lab check, of activation energies in metals. Differences between guests in one metal were off by 0.41 eV, or 148% of their measured size. Differences between metals' self-diffusion were off by 0.50 eV, or 54% of their measured size. Most guests' measurements are of the triple product, which includes segregation, and were compared with the route's top over the guest in the perfect crystal. The median of three of our higher-energy boundaries stood for a polycrystal. Each was taken in its easiest direction, though a real polycrystal needs the harder ones too.", "clean_boundary": {"method": "r²SCAN", "crystal": "bcc", "sigma": 5, "disorientation_deg": 36.87, "energy_J_m2": 1.835, "excess_volume_A": 0.24, "work_of_separation_J_m2": 4.91, "roomiest_hole_radius_A": 2.19, "roomiest_hole_radius_in_the_bulk_A": 1.76, "repeat_in_coincidence_cells": 1, "found_by": "A search of 1,734 trials on interatomic potentials, ranked by the learned PET-MAD, varied the grains' slide, the boundary's number of atoms and its repeat, at the crystal's composition. r²SCAN relaxed the lowest candidates, and this is the lowest of those that ended soundly, or the simplest that ties with it."}, "in_the_perfect_crystal": [{"defect": "Re on a site", "searched": {"PET-MAD": {"starts": 5, "forms": 1}, "r²SCAN": {"forms": 1}}, "forms": [{"form": "A", "Re": {"neighbours_A": {"Mo": [2.72, 2.72, 2.72, 2.72, 2.72, 2.73, 2.73, 2.73, 3.14, 3.14, 3.14, 3.14, 3.14, 3.14]}, "next_atom_beyond_those_A": 4.45, "Voronoi_volume_A3": 15.6, "from_the_nearest_Mo_site_A": 0.0, "Bader_charge_e": -0.83}, "over_the_lowest_form_eV": {"r²SCAN": 0.0}}], "lowest_form_over_the_lowest_state_of_Re_here_eV": {"r²SCAN": 0.0, "PBEsol": 0.0, "RPBE": 0.0}}, {"defect": "Re in place of Mo, with one Mo vacancy", "searched": {"PET-MAD": {"starts": 25, "forms": 7, "paths": 17}, "r²SCAN": {"forms": 2, "paths": 1}}, "forms": [{"form": "A", "Re": {"neighbours_A": {"Mo": [2.69, 2.69, 2.69, 2.69, 2.75, 2.75, 2.75, 2.75, 3.14, 3.14, 3.14, 3.14, 3.18]}, "next_atom_beyond_those_A": 4.4, "Voronoi_volume_A3": 15.8, "from_the_nearest_Mo_site_A": 0.04, "Bader_charge_e": -0.88}, "emptiest_Mo_site_before_it_was_emptied": {"neighbours_A": {"Mo": [2.73, 2.73, 2.73, 2.73, 2.73, 2.73, 2.73, 2.73, 3.15, 3.15, 3.15, 3.15, 3.15, 3.15]}, "next_atom_beyond_those_A": 4.46, "Voronoi_volume_A3": 15.6}, "nearest_atom_to_that_site_now_A": 2.7, "Re_to_that_A": 3.11, "over_the_lowest_form_eV": {"r²SCAN": 0.0}}, {"form": "B", "Re": {"neighbours_A": {"Mo": [2.69, 2.7, 2.7, 2.7, 2.72, 2.72, 2.72, 3.13, 3.13, 3.13, 3.14, 3.14, 3.14]}, "next_atom_beyond_those_A": 4.44, "Voronoi_volume_A3": 16.9, "from_the_nearest_Mo_site_A": 0.01, "Bader_charge_e": -0.75}, "emptiest_Mo_site_before_it_was_emptied": {"neighbours_A": {"Mo": [2.73, 2.73, 2.73, 2.73, 2.73, 2.73, 2.73, 2.73, 3.15, 3.15, 3.15, 3.15, 3.15, 3.15]}, "next_atom_beyond_those_A": 4.46, "Voronoi_volume_A3": 15.6}, "nearest_atom_to_that_site_now_A": 2.7, "Re_to_that_A": 2.74, "over_the_lowest_form_eV": {"r²SCAN": 0.05}}], "lowest_form_over_the_lowest_state_of_Re_here_eV": {"r²SCAN": 2.89, "PBEsol": 2.83, "RPBE": 2.6}, "main_hops": [{"hop": 1, "between_forms": ["B", "B"], "atoms_that_move_A": [["Re", 2.75]], "Re_at_the_top": {"neighbours_A": {"Mo": [2.65, 2.65, 2.65, 2.65, 2.65, 2.65]}, "next_atom_beyond_those_A": 3.36, "Voronoi_volume_A3": 19.1, "Bader_charge_e": -0.56}, "top_over_its_two_ends_eV": {"r²SCAN": [1.63, 1.63]}, "top_over_the_lowest_form_eV": {"r²SCAN": 1.68}}], "lowest_route_in_any_direction": {"hops_in_a_repeat": 5, "repeat_A": 2.74, "highest_hop": 1, "migration_barrier_eV": {"r²SCAN": 1.68, "PBEsol": 1.49, "RPBE": 1.44}}}, {"defect": "Re as an interstitial, or on a site beside an interstitial Mo atom", "not_calculated": "The learned potential put this defect's forms, and any routes that it found, over 1 eV above another's."}], "at_the_boundary": [{"defect": "Re on a site", "searched": {"PET-MAD": {"starts": 21, "forms": 5}, "r²SCAN": {"forms": 4}}, "forms": [{"form": "A", "Re": {"height_A": 1.23, "neighbours_A": {"Mo": [2.53, 2.62, 2.63, 2.63, 2.67, 2.74]}, "next_atom_beyond_those_A": 3.06, "Voronoi_volume_A3": 16.2, "from_the_nearest_Mo_site_A": 0.06, "Bader_charge_e": -0.74}, "over_the_lowest_form_eV": {"r²SCAN": 0.0}}, {"form": "B", "Re": {"height_A": 2.15, "neighbours_A": {"Mo": [2.62, 2.64, 2.68, 2.72, 2.72, 2.72, 2.78, 2.98, 3.1, 3.11, 3.14, 3.14, 3.16]}, "next_atom_beyond_those_A": 4.01, "Voronoi_volume_A3": 15.8, "from_the_nearest_Mo_site_A": 0.04, "Bader_charge_e": -0.83}, "over_the_lowest_form_eV": {"r²SCAN": 0.03}}], "lowest_form_over_the_lowest_state_of_Re_here_eV": {"r²SCAN": 0.0, "PBEsol": 0.0, "RPBE": 0.0}}, {"defect": "Re in place of Mo, with one Mo vacancy", "not_calculated": "The learned potential put this defect's forms, and any routes that it found, over 1 eV above another's."}, {"defect": "Re as an interstitial, or on a site beside an interstitial Mo atom", "searched": {"PET-MAD": {"starts": 159, "forms": 57, "paths": 1431}, "r²SCAN": {"forms": 15, "paths": 9, "further_tops_looked_at": 37}}, "forms": [{"form": "A", "Re": {"height_A": 0.34, "neighbours_A": {"Mo": [2.44, 2.5, 2.59, 2.63, 2.69, 2.81, 2.88, 2.88, 2.9]}, "next_atom_beyond_those_A": 3.12, "Voronoi_volume_A3": 15.3, "from_the_nearest_Mo_site_A": 0.9, "Bader_charge_e": -0.76}, "Mo_atom_farthest_off_a_site": {"height_A": 0.01, "neighbours_A": {"Mo": [2.43, 2.51, 2.52, 2.78, 2.79, 2.89, 2.9], "Re": [2.44]}, "next_atom_beyond_those_A": 3.42, "Voronoi_volume_A3": 15.7, "from_the_nearest_Mo_site_A": 1.6}, "Re_to_that_A": 2.44, "host_atoms_well_off_their_sites": 2, "over_the_lowest_form_eV": {"r²SCAN": 0.0}}, {"form": "B", "Re": {"height_A": 2.42, "neighbours_A": {"Mo": [2.51, 2.55, 2.64, 2.65, 2.65, 2.73, 2.81, 2.85, 2.94, 3.11, 3.14, 3.2, 3.22]}, "next_atom_beyond_those_A": 4.13, "Voronoi_volume_A3": 14.9, "from_the_nearest_Mo_site_A": 0.41, "Bader_charge_e": -0.81}, "Mo_atom_farthest_off_a_site": {"height_A": 0.03, "neighbours_A": {"Mo": [2.43, 2.44, 2.52, 2.82, 2.83, 2.83, 2.88], "Re": [2.51]}, "next_atom_beyond_those_A": 3.39, "Voronoi_volume_A3": 15.7, "from_the_nearest_Mo_site_A": 1.61}, "Re_to_that_A": 2.51, "host_atoms_well_off_their_sites": 3, "over_the_lowest_form_eV": {"r²SCAN": 0.05}}, {"form": "C", "Re": {"height_A": 1.18, "neighbours_A": {"Mo": [2.63, 2.64, 2.65, 2.74, 2.8, 2.84, 2.94, 2.97, 3.12, 3.15, 3.17, 3.17, 3.26]}, "next_atom_beyond_those_A": 3.96, "Voronoi_volume_A3": 16.8, "from_the_nearest_Mo_site_A": 0.24, "Bader_charge_e": -0.75}, "Mo_atom_farthest_off_a_site": {"height_A": 0.0, "neighbours_A": {"Mo": [2.43, 2.44, 2.51, 2.51, 2.81, 2.86, 2.88], "Re": [2.8]}, "next_atom_beyond_those_A": 3.42, "Voronoi_volume_A3": 15.7, "from_the_nearest_Mo_site_A": 1.64}, "Re_to_that_A": 2.8, "host_atoms_well_off_their_sites": 3, "over_the_lowest_form_eV": {"r²SCAN": 0.21}}, {"form": "D", "Re": {"height_A": 1.17, "neighbours_A": {"Mo": [2.63, 2.64, 2.68, 2.7, 2.78, 2.79, 2.87, 3.04, 3.08, 3.13, 3.19, 3.19]}, "next_atom_beyond_those_A": 3.35, "Voronoi_volume_A3": 16.5, "from_the_nearest_Mo_site_A": 0.22, "Bader_charge_e": -0.75}, "Mo_atom_farthest_off_a_site": {"height_A": 0.0, "neighbours_A": {"Mo": [2.44, 2.44, 2.51, 2.51, 2.83, 2.84, 2.85, 2.87]}, "next_atom_beyond_those_A": 3.41, "Voronoi_volume_A3": 15.7, "from_the_nearest_Mo_site_A": 1.64}, "Re_to_that_A": 4.73, "host_atoms_well_off_their_sites": 3, "over_the_lowest_form_eV": {"r²SCAN": 0.24}}, {"form": "E", "Re": {"height_A": 0.03, "neighbours_A": {"Mo": [2.43, 2.44, 2.49, 2.5, 2.71, 2.75, 2.91, 2.94]}, "next_atom_beyond_those_A": 3.28, "Voronoi_volume_A3": 15.4, "from_the_nearest_Mo_site_A": 1.67, "Bader_charge_e": -0.72}, "host_atoms_well_off_their_sites": 2, "over_the_lowest_form_eV": {"r²SCAN": 0.26}}, {"form": "F", "Re": {"height_A": 0.01, "neighbours_A": {"Mo": [2.38, 2.39, 2.57, 2.57, 2.58, 2.58, 2.67, 2.68, 2.87]}, "next_atom_beyond_those_A": 3.66, "Voronoi_volume_A3": 13.5, "from_the_nearest_Mo_site_A": 1.86, "Bader_charge_e": -0.94}, "over_the_lowest_form_eV": {"r²SCAN": 0.4}}, {"form": "G", "Re": {"height_A": 0.47, "neighbours_A": {"Mo": [2.43, 2.49, 2.57, 2.6, 2.63, 2.67, 2.84, 2.9, 2.92, 3.03]}, "next_atom_beyond_those_A": 3.44, "Voronoi_volume_A3": 14.7, "from_the_nearest_Mo_site_A": 1.38, "Bader_charge_e": -0.84}, "host_atoms_well_off_their_sites": 1, "over_the_lowest_form_eV": {"r²SCAN": 0.46}}, {"form": "H", "Re": {"height_A": 1.35, "neighbours_A": {"Mo": [2.49, 2.52, 2.53, 2.65, 2.74, 2.84, 2.88, 2.97, 2.99, 3.04, 3.04, 3.25]}, "next_atom_beyond_those_A": 4.03, "Voronoi_volume_A3": 15.4, "from_the_nearest_Mo_site_A": 0.51, "Bader_charge_e": -0.75}, "Mo_atom_farthest_off_a_site": {"height_A": 0.55, "neighbours_A": {"Mo": [2.44, 2.46, 2.58, 2.61, 2.66, 2.76, 2.89, 2.89, 2.91, 3.02]}, "next_atom_beyond_those_A": 3.54, "Voronoi_volume_A3": 15.0, "from_the_nearest_Mo_site_A": 1.33}, "Re_to_that_A": 4.73, "host_atoms_well_off_their_sites": 2, "over_the_lowest_form_eV": {"r²SCAN": 0.52}}], "lowest_form_over_the_lowest_state_of_Re_here_eV": {"r²SCAN": 1.97, "PBEsol": 1.83, "RPBE": 1.8}, "main_hops": [{"hop": 1, "between_forms": ["D", "G"], "atoms_that_move_A": [["Mo", 1.89], ["Mo", 1.32], ["Re", 1.19], ["Mo", 0.83]], "Re_at_the_top": {"height_A": 0.58, "neighbours_A": {"Mo": [2.46, 2.55, 2.56, 2.62, 2.7, 2.82, 2.95, 2.97, 3.02, 3.06, 3.07]}, "next_atom_beyond_those_A": 3.63, "Voronoi_volume_A3": 15.7, "Bader_charge_e": -0.76}, "top_over_its_two_ends_eV": {"r²SCAN": [0.39, 0.17]}, "top_over_the_lowest_form_eV": {"r²SCAN": 0.63}}, {"hop": 2, "between_forms": ["H", "one that isn't listed"], "atoms_that_move_A": [["Mo", 1.68], ["Mo", 1.04], ["Re", 0.99]], "Re_at_the_top": {"height_A": 1.36, "neighbours_A": {"Mo": [2.47, 2.47, 2.58, 2.62, 2.72, 2.76, 2.92, 2.94, 3.05, 3.05, 3.09, 3.17]}, "next_atom_beyond_those_A": 4.06, "Voronoi_volume_A3": 15.1, "Bader_charge_e": -0.78}, "top_over_the_lowest_form_eV": {"r²SCAN": 0.73}}, {"hop": 3, "between_forms": ["H", "C"], "atoms_that_move_A": [["Mo", 2.01], ["Mo", 1.36], ["Mo", 1.11], ["Mo", 0.83]], "Mo_at_the_top": {"height_A": 0.99, "neighbours_A": {"Mo": [2.51, 2.52, 2.52, 2.52, 2.55, 2.68], "Re": [2.64]}, "next_atom_beyond_those_A": 3.11, "Voronoi_volume_A3": 15.2, "Bader_charge_e": -0.1}, "top_over_its_two_ends_eV": {"r²SCAN": [0.26, 0.57]}, "top_over_the_lowest_form_eV": {"r²SCAN": 0.78}}, {"hop": 4, "between_forms": ["D", "H"], "atoms_that_move_A": [["Mo", 2.15], ["Mo", 1.97], ["Mo", 1.57], ["Mo", 1.23], ["Mo", 0.84]], "Mo_at_the_top": {"height_A": 0.32, "neighbours_A": {"Mo": [2.48, 2.52, 2.64, 2.67, 2.71, 2.85, 2.88, 3.11], "Re": [2.97]}, "next_atom_beyond_those_A": 3.15, "Voronoi_volume_A3": 16.1, "Bader_charge_e": -0.04}, "top_over_its_two_ends_eV": {"r²SCAN": [0.54, 0.26]}, "top_over_the_lowest_form_eV": {"r²SCAN": 0.78}}, {"hop": 5, "between_forms": ["E", "F"], "atoms_that_move_A": [["Re", 1.44], ["Mo", 0.92], ["Mo", 0.84]], "Re_at_the_top": {"height_A": 0.11, "neighbours_A": {"Mo": [2.45, 2.45, 2.49, 2.54, 2.54, 2.55, 2.67, 2.86]}, "next_atom_beyond_those_A": 3.31, "Voronoi_volume_A3": 14.2, "Bader_charge_e": -0.86}, "top_over_its_two_ends_eV": {"r²SCAN": [0.62, 0.48]}, "top_over_the_lowest_form_eV": {"r²SCAN": 0.87}}], "lowest_route_along_[001]": {"hops_in_a_repeat": 16, "repeat_A": {"[001]": 3.15, "[1-30]": 0.0}, "highest_hop": 3, "migration_barrier_eV": {"r²SCAN": 0.78, "PBEsol": 0.77, "RPBE": 0.68}}, "lowest_route_along_[1-30]": {"hops_in_a_repeat": 7, "repeat_A": {"[001]": 1.58, "[1-30]": 4.98}, "highest_hop": 5, "migration_barrier_eV": {"r²SCAN": 0.87, "PBEsol": 0.9, "RPBE": 0.77}}}], "result": {"in the perfect crystal": {"carried_in_r²SCAN_by": "Re in place of Mo, with one Mo vacancy", "activation_energy_eV": {"r²SCAN": 4.57, "PBEsol": 4.31, "RPBE": 4.05}}, "along [001]": {"carried_in_r²SCAN_by": "Re as an interstitial, or on a site beside an interstitial Mo atom", "activation_energy_eV": {"r²SCAN": 2.75, "PBEsol": 2.6, "RPBE": 2.48}}, "along [1-30]": {"carried_in_r²SCAN_by": "Re as an interstitial, or on a site beside an interstitial Mo atom", "activation_energy_eV": {"r²SCAN": 2.84, "PBEsol": 2.73, "RPBE": 2.58}}, "segregation_energy_eV_negative_if_bound": {"r²SCAN": -0.16, "PBEsol": -0.16, "RPBE": -0.17}, "easiest_top_over_the_lowest_state_in_the_perfect_crystal_eV": {"r²SCAN": 2.58, "PBEsol": 2.43, "RPBE": 2.31}, "easiest_direction_less_the_perfect_crystal_eV": {"r²SCAN": -1.83, "PBEsol": -1.72, "RPBE": -1.57}, "agreement": "The methods agree on the sign. In r²SCAN, PBEsol and RPBE the activation energy is lower along the boundary. They span 0.26 eV, or 14% of the largest.", "with_the_segregation_energy_counted": {"about": "That difference plus the segregation energy is the change in the activation energy of the flux of Re, while it's dilute and in equilibrium with the perfect crystal. A strongly bound one soon fills its sites, and then gains less.", "easiest_direction_less_the_perfect_crystal_eV": {"r²SCAN": -1.99, "PBEsol": -1.88, "RPBE": -1.73}, "agreement": "The methods agree on the sign. In r²SCAN, PBEsol and RPBE that flux has a lower activation energy along the boundary. They span 0.26 eV, or 13% of the largest."}, "second_code": "On the same structures and the relaxations' k-points, r²SCAN gives the easiest route a migration barrier of 0.77 eV in our DFT code and 0.78 eV in VASP, 1% apart.", "log10_rates": {"about": "The common logarithm of (kT/h) exp(−E/kT), per second, with that activation energy as E. The prefactor is assumed, and entropies and correlation are left out, so it may be off by a few powers of ten.", "at_100_C": {"easiest direction": {"r²SCAN": -24.3, "PBEsol": -22.2, "RPBE": -20.6, "spread": 3.7}, "perfect crystal": {"r²SCAN": -48.8, "PBEsol": -45.3, "RPBE": -41.8, "spread": 7.0}}, "at_400_C": {"easiest direction": {"r²SCAN": -7.4, "PBEsol": -6.3, "RPBE": -5.4, "spread": 2.0}, "perfect crystal": {"r²SCAN": -21.1, "PBEsol": -19.1, "RPBE": -17.2, "spread": 3.9}}}}, "structures": {"of": "Re as an interstitial, or on a site beside an interstitial Mo atom, at the boundary, relaxed in r²SCAN", "cell_A": [[7.8769, 4.9818, 0.0], [-7.8769, 4.9818, 0.0], [0.0, 0.0, 26.3914]], "boundary_at_z_A": 13.2, "symbols": "Mo Mo Mo Mo Mo Mo Mo Mo Mo Mo Mo Mo Mo Mo Mo Mo Mo Mo Mo Mo Mo Mo Mo Mo Mo Mo Mo Mo Mo Mo Mo Mo Mo Mo Mo Mo Mo Mo Mo Mo Mo Mo Mo Mo Mo Mo Mo Mo Mo Mo Mo Mo Mo Mo Mo Mo Mo Mo Mo Mo Mo Mo Mo Mo Mo Mo Mo Mo Mo Mo Mo Mo Mo Mo Mo Mo Mo Mo Mo Mo Mo Mo Mo Mo Mo Mo Mo Mo Mo Mo Mo Mo Mo Mo Mo Mo Mo Mo Mo Mo Mo Mo Mo Mo Mo Mo Mo Mo Mo Mo Mo Mo Mo Mo Mo Mo Mo Mo Mo Mo Mo Mo Mo Mo Mo Mo Mo Mo Mo Mo Re", "lowest_form_A": [[-3.15, 9.43, 0.0], [-3.57, 6.48, 1.19], [-2.73, 6.48, 25.2], [0.0, 9.43, 0.0], [-0.42, 6.48, 1.19], [0.42, 6.48, 25.2], [1.58, 4.44, 0.0], [1.15, 1.5, 1.19], [2.0, 1.5, 25.2], [3.15, 9.43, 0.0], [2.73, 6.48, 1.19], [3.57, 6.48, 25.2], [6.3, 9.43, 0.0], [5.88, 6.48, 1.19], [6.72, 6.48, 25.2], [-1.92, 8.48, 2.1], [-1.96, 5.47, 3.09], [-3.55, 7.47, 4.09], [-1.99, 9.46, 5.07], [-2.01, 6.47, 6.05], [-3.6, 8.47, 7.05], [-3.63, 5.46, 8.01], [-2.05, 7.47, 9.0], [-0.51, 9.44, 10.06], [-3.74, 6.45, 10.8], [-2.12, 8.37, 12.01], [-1.12, 8.48, 14.44], [-2.56, 6.47, 15.59], [-2.68, 9.48, 16.37], [-1.06, 7.49, 17.41], [-2.67, 5.47, 18.39], [-2.7, 8.48, 19.34], [-1.14, 6.48, 20.34], [-1.16, 9.47, 21.32], [-2.75, 7.48, 22.3], [-4.34, 5.47, 23.3], [-1.23, 8.48, 24.3], [1.23, 8.48, 2.1], [1.19, 5.47, 3.09], [-0.4, 7.47, 4.1], [1.16, 9.46, 5.07], [1.14, 6.47, 6.06], [-0.46, 8.46, 7.07], [-0.47, 5.47, 8.06], [1.08, 7.46, 9.04], [2.59, 9.43, 10.03], [-0.51, 6.38, 11.04], [0.93, 8.34, 12.07], [1.82, 5.54, 13.28], [2.22, 8.54, 14.39], [0.59, 6.55, 15.48], [0.5, 9.49, 16.34], [2.09, 7.49, 17.37], [0.49, 5.48, 18.36], [0.47, 8.49, 19.34], [2.01, 6.48, 20.34], [1.99, 9.47, 21.32], [0.4, 7.48, 22.3], [-1.19, 5.47, 23.3], [1.92, 8.48, 24.29], [2.8, 3.49, 2.1], [2.77, 0.48, 3.09], [1.17, 2.5, 4.09], [2.74, 4.48, 5.07], [2.71, 1.48, 6.05], [1.11, 3.5, 7.05], [1.09, 0.48, 8.03], [2.64, 2.5, 8.98], [4.26, 4.49, 10.03], [0.98, 1.55, 10.88], [2.71, 3.49, 11.96], [2.28, 0.8, 12.88], [3.69, 3.42, 14.39], [2.1, 1.43, 15.39], [2.08, 4.48, 16.34], [3.63, 2.5, 17.4], [2.05, 0.5, 18.35], [2.03, 3.49, 19.32], [3.58, 1.49, 20.34], [3.57, 4.49, 21.32], [1.98, 2.5, 22.3], [0.38, 0.49, 23.3], [3.5, 3.5, 24.29], [4.38, 8.48, 2.1], [4.34, 5.47, 3.09], [2.75, 7.47, 4.1], [4.31, 9.46, 5.06], [4.29, 6.47, 6.06], [2.69, 8.46, 7.06], [2.68, 5.48, 8.06], [4.23, 7.47, 9.04], [5.75, 9.45, 10.06], [2.7, 6.45, 11.03], [4.03, 8.48, 12.06], [4.73, 5.52, 13.2], [5.44, 8.5, 14.33], [3.64, 6.49, 15.35], [3.71, 9.46, 16.33], [5.22, 7.48, 17.34], [3.63, 5.49, 18.34], [3.61, 8.48, 19.32], [5.16, 6.48, 20.33], [5.15, 9.46, 21.33], [3.55, 7.48, 22.3], [1.96, 5.47, 23.3], [5.07, 8.48, 24.3], [7.53, 8.48, 2.1], [7.49, 5.46, 3.09], [5.9, 7.48, 4.1], [7.46, 9.46, 5.07], [7.44, 6.46, 6.06], [5.84, 8.47, 7.07], [5.83, 5.48, 8.05], [7.36, 7.47, 9.02], [8.96, 9.48, 10.05], [5.8, 6.48, 11.03], [7.26, 8.54, 12.0], [7.58, 5.56, 13.1], [8.51, 8.36, 14.33], [6.75, 6.47, 15.37], [6.86, 9.44, 16.36], [8.37, 7.47, 17.36], [6.77, 5.49, 18.34], [6.76, 8.47, 19.33], [8.31, 6.48, 20.33], [8.3, 9.46, 21.32], [6.7, 7.48, 22.3], [5.11, 5.47, 23.3], [8.22, 8.48, 24.3], [-3.19, 5.96, 13.21], [-0.78, 5.76, 13.54]], "top_of_the_easiest_route_A": [[-3.15, 9.43, 0.0], [-3.57, 6.48, 1.19], [-2.73, 6.48, 25.2], [0.0, 9.43, 0.0], [-0.42, 6.48, 1.19], [0.42, 6.48, 25.2], [1.58, 4.44, 0.0], [1.15, 1.5, 1.19], [2.0, 1.5, 25.2], [3.15, 9.43, 0.0], [2.73, 6.48, 1.19], [3.57, 6.48, 25.2], [6.3, 9.43, 0.0], [5.88, 6.48, 1.19], [6.72, 6.48, 25.2], [-1.9, 8.48, 2.1], [-1.92, 5.48, 3.09], [-3.49, 7.49, 4.09], [-1.92, 9.48, 5.07], [-1.92, 6.49, 6.05], [-3.5, 8.5, 7.04], [-3.51, 5.51, 8.02], [-0.34, 9.51, 10.02], [-2.23, 5.88, 12.87], [-1.96, 8.55, 11.92], [-0.51, 4.59, 14.18], [-1.12, 8.37, 14.38], [-2.76, 6.36, 15.42], [-2.77, 9.46, 16.31], [-1.22, 7.46, 17.4], [-2.81, 5.47, 18.4], [-2.8, 8.47, 19.32], [-1.23, 6.46, 20.35], [-1.23, 9.46, 21.31], [-2.81, 7.47, 22.3], [-4.38, 5.46, 23.31], [-1.25, 8.48, 24.29], [1.26, 8.48, 2.09], [1.23, 5.48, 3.09], [-0.34, 7.49, 4.09], [1.23, 9.48, 5.07], [1.23, 6.49, 6.06], [-0.35, 8.49, 7.06], [-0.35, 5.51, 8.06], [1.22, 7.49, 9.04], [2.78, 9.49, 10.03], [-0.36, 6.5, 11.07], [1.17, 8.42, 11.97], [1.8, 5.58, 13.27], [2.0, 8.47, 14.4], [0.42, 6.53, 15.49], [0.33, 9.46, 16.35], [1.94, 7.44, 17.37], [0.38, 5.47, 18.38], [0.35, 8.47, 19.34], [1.93, 6.46, 20.33], [1.92, 9.45, 21.33], [0.34, 7.47, 22.3], [-1.23, 5.46, 23.31], [1.9, 8.47, 24.3], [2.83, 3.5, 2.1], [2.81, 0.49, 3.09], [1.24, 2.51, 4.09], [2.81, 4.5, 5.07], [2.8, 1.51, 6.05], [1.22, 3.52, 7.06], [1.22, 0.52, 8.03], [2.78, 2.52, 9.0], [4.38, 4.55, 9.99], [1.23, 1.49, 10.99], [2.84, 3.57, 11.9], [2.97, 0.6, 13.11], [3.81, 3.38, 14.31], [2.03, 1.33, 15.5], [1.91, 4.42, 16.26], [3.53, 2.48, 17.36], [1.91, 0.47, 18.38], [1.93, 3.47, 19.31], [3.49, 1.48, 20.34], [3.5, 4.47, 21.31], [1.92, 2.49, 22.29], [0.35, 0.48, 23.3], [3.47, 3.49, 24.3], [4.41, 8.48, 2.1], [4.38, 5.48, 3.09], [2.81, 7.49, 4.09], [4.39, 9.48, 5.06], [4.38, 6.5, 6.06], [2.8, 8.49, 7.06], [2.8, 5.51, 8.04], [4.37, 7.51, 9.03], [5.92, 9.52, 10.04], [2.83, 6.5, 11.02], [4.28, 8.46, 12.02], [4.78, 5.6, 13.2], [-1.91, 7.5, 9.01], [3.5, 6.41, 15.34], [3.52, 9.4, 16.41], [5.07, 7.41, 17.36], [3.5, 5.45, 18.32], [3.5, 8.44, 19.35], [5.07, 6.45, 20.33], [5.07, 9.45, 21.33], [3.49, 7.46, 22.3], [1.92, 5.46, 23.3], [5.05, 8.47, 24.3], [7.56, 8.48, 2.1], [7.53, 5.48, 3.09], [5.96, 7.49, 4.09], [7.53, 9.48, 5.07], [7.53, 6.49, 6.05], [5.95, 8.5, 7.06], [5.95, 5.51, 8.05], [7.52, 7.5, 9.02], [9.09, 9.51, 10.04], [5.97, 6.51, 11.01], [7.44, 8.47, 11.88], [7.82, 5.44, 13.12], [9.03, 7.74, 13.75], [6.66, 6.54, 15.26], [6.61, 9.44, 16.57], [8.24, 7.46, 17.31], [6.65, 5.48, 18.31], [6.66, 8.44, 19.37], [8.22, 6.46, 20.31], [8.23, 9.45, 21.33], [6.65, 7.47, 22.31], [5.07, 5.46, 23.3], [8.2, 8.47, 24.3], [-3.56, 6.54, 10.89], [4.99, 8.45, 14.48]]}, "run_times": ["search for forms and paths on the learned potential PET-MAD, 17 runs (127 to 131 atoms): 2 to 3,025 s each on 8 vCPUs (AMD EPYC, Intel Xeon).", "search for forms and paths on the learned potential PET-MAD, 2 runs (129 to 131 atoms): 1,250 to 4,789 s each on 16 vCPUs (AMD EPYC).", "force constants on the learned potential PET-MAD, from which DFT's optimiser starts, 12 runs (130 to 131 atoms): 32 to 155 s each on 8 vCPUs (AMD EPYC, Intel Xeon).", "r²SCAN relaxations of forms, paths and saddles in our DFT code, 15 runs (130 to 131 atoms): 13 to 307 s each on one H100.", "r²SCAN single point, with a search for lower electronic states, in our DFT code, 19 runs (127 to 131 atoms): 36 to 47 s each on one H100.", "PBEsol stresses of the perfect crystal, for its lattice, in our DFT code (1 atoms): 5 s on 16 vCPUs (AMD EPYC).", "PBEsol single point, with a search for lower electronic states, in our DFT code, 11 runs (127 to 131 atoms): 21 to 30 s each on one H100.", "RPBE stresses of the perfect crystal, for its lattice, in our DFT code (1 atoms): 4 s on 16 vCPUs (AMD EPYC).", "RPBE single point, with a search for lower electronic states, in our DFT code, 11 runs (127 to 131 atoms): 18 to 26 s each on one H100.", "r²SCAN single point, with a search for lower electronic states, in our DFT code, 2 runs (128 to 130 atoms): 265 to 606 s each on 16 vCPUs (AMD EPYC).", "PBEsol single point, with a search for lower electronic states, in our DFT code, 2 runs (128 to 130 atoms): 200 to 306 s each on 16 vCPUs (AMD EPYC).", "RPBE single point, with a search for lower electronic states, in our DFT code, 2 runs (128 to 130 atoms): 136 to 324 s each on 16 vCPUs (AMD EPYC).", "r²SCAN relaxations of forms, paths and saddles in our DFT code, 4 runs (127 to 128 atoms): 385 to 921 s each on 8 vCPUs (AMD EPYC 9755)."]}